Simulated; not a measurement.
{"material": "Fm-3m Na₂O(111) on P6₃mc MgTe(10-10)", "family": "junctions of semiconductors and insulators", "design": {"substrate": "MgTe", "film": "Na2O", "fit": 1}, "method": "One abrupt interface between two stoichiometric slabs in vacuum, at 0 K, with the film strained to the substrate. Indices are on the axes of each space group's standard setting. Each crystal was relaxed beforehand in r²SCAN+rVV10 in VASP. The learned potential PET-MAD ranked its faces and endings, and with D3 chose the arrangement, and but for magnetic metals and some other magnets set the film's thinning and inner displacements and each slab's far face, which DFT holds as they are. r²SCAN+rVV10 in our DFT code (PAW, 480 eV, dipole correction) relaxed up to 6 Å on each side of the interface, and the same atoms of each slab alone, for up to three pairs of endings. The values are those of the pair with the highest work of separation less the cost of its two cuts, which is the potential's less what the bare slabs gain in DFT. Band edges are those of the unstrained bulk crystals in HSE06, plus any spin–orbit shift from r²SCAN in VASP, lined up by the atoms' potentials in each slab's middle, and followed to the interface along any field there.", "check_against_measurements": {"summary": "The valence offsets were compared with published measurements on 103 pairs, whatever face was measured, and the conduction offsets on 40, many of them derived from measured gaps. They were 0.91 and 0.93 eV off (root mean square). Half of the valence offsets were within 0.38 eV, but 19 missed by over 1 eV, and the worst by 3.9 eV. Sorted afterwards, those with a face that is said to be made neutral by a partly filled plane, or with a warning of a field, did no better than predicting no change, and those with a gap of over 6 eV were about 1.2 eV off. The work and the dipole are unchecked. About a fifth of the library was added after this comparison: most of its magnets, ordered alloys and semimetals, every crystal of over 24 atoms, and those with Pr, Nd or a noble gas.", "properties": {"valence offset": {"bar": "missed, with a mean error in a change of 0.92 eV, against a bar of 0.35 and 1.76 for predicting no change", "least_change_taken_as_resolved": "0.95 eV"}, "conduction offset": {"bar": "missed, with a mean error in a change of 0.70 eV, against a bar of 0.35 and 1.42 for predicting no change", "least_change_taken_as_resolved": "0.95 eV"}}}, "known_limit": "Our DFT code often warns that a k-mesh, which is shifted off Γ, lacks the crystal's symmetry. For 107 bulk crystals with that warning, the HSE06 gaps were within 0.1 eV of VASP's. Its effect on the slabs is untested.", "warnings": ["Nothing tests how far the two crystals would react in time, or whether this interface could be grown. Other faces, endings or oxygen contents can give very different values."], "substrate": {"formula": "MgTe", "space_group": "P6_3mc", "lattice_lengths_A": [4.554, 4.554, 7.436], "face": "(10-10)", "cells_in_the_ending": 1, "outer_planes_before_relaxing": "MgTe, MgTe at 1.3 Å", "on_the_relaxed_bare_face": "each element's outermost atom lies at a depth of 0.0 Å for Te and 0.9 Å for Mg", "hse06_gap_eV": 3.11, "r2scan_rvv10_gap_without_spin_orbit_coupling_eV": 3.15, "spin_orbit_coupling_included": true, "bare_ionisation_energy_eV": 6.28, "bare_electron_affinity_eV": 3.17}, "film": {"formula": "Na2O", "space_group": "Fm-3m", "lattice_lengths_A": [5.461, 5.461, 5.461], "face": "(111)", "cells_in_the_ending": 1, "outer_planes_before_relaxing": "Na, O at 0.8 Å, Na at 1.6 Å", "on_the_relaxed_bare_face": "each element's outermost atom lies at a depth of 0.0 Å for Na and 0.8 Å for O", "note": "The lattice lengths are the unstrained crystal's, and the bare levels the strained film's.", "hse06_gap_eV": 3.59, "r2scan_rvv10_gap_without_spin_orbit_coupling_eV": 2.64, "spin_orbit_coupling_included": false, "bare_ionisation_energy_eV": 3.84, "bare_electron_affinity_eV": 0.25}, "fit": "8 cells of Na₂O(111) on 3 of MgTe(10-10), with [10-1] along [0001], in 101.6 Å² and 204 atoms; the film is strained by +2.1% and −3.7% in the plane and +0.8% along its normal", "values": {"valence_offset_eV": 0.9, "conduction_offset_eV": 1.38, "work_of_separation_J_per_m2": 0.47, "shortest_distance_across_A": 1.88, "interface_dipole_eV": -1.53, "alignment": "staggered (type II), with the lower conduction edge in MgTe and the higher valence edge in Na₂O"}, "standard_errors": {}, "definitions": {"valence_offset_eV": "The film's valence edge less the substrate's.", "conduction_offset_eV": "The film's conduction edge less the substrate's.", "work_of_separation_J_per_m2": "The energy to part the interface into two relaxed slabs, with the film still strained.", "shortest_distance_across_A": "The shortest distance between an atom of the substrate and one of the film.", "interface_dipole_eV": "How far joining raises the film's levels against the substrate's, from where a common vacuum level puts them."}, "search": ["the learned potential PET-MAD, with D3's dispersion, relaxed 32 placings, and has a work of separation of 0.58 J/m² for this one", "MgTe ends, before relaxing and in one cell of its face, in MgTe, MgTe at 1.3 Å", "Na₂O ends, before relaxing and in one cell of its face, in Na, O at 0.8 Å, Na at 1.6 Å"], "other_endings": [], "bonding": "shortest distance across 1.88 Å (O–Mg, the film's atom first); contacts within 1.17 times their covalent radii and 0.7 Å of both atoms' shortest: O–Mg 1.0 per nm² at 1.88 Å, Na–Te 4.9 per nm² at 3.01–3.33 Å", "structure": {"cell_A": [[0.0, 7.436, 0.0], [-13.663, 0.0, 0.0], [0.0, 0.0, 51.2]], "symbols": "Mg Te Mg Te Mg Te Mg Te Mg Te Mg Te Mg Te Mg Te Mg Te Mg Te Mg Te Mg Te Mg Te Mg Te Mg Te Mg Te Mg Te Mg Te Mg Te Mg Te Mg Te Mg Te Mg Te Mg Te Mg Te Mg Te Mg Te Mg Te Mg Te Mg Te Na O Na Na O Na Na O Na Na O Na Na O Na Na O Na Na O Na Na O Na Na O Na Na O Na Na O Na Na O Na Na O Na Na O Na Na O Na Na O Na Na O Na Na O Na Na O Na Na O Na Na O Na Na O Na Na O Na Na O Na Na O Na Na O Na Na O Na Na O Na Na O Na Na O Na Na O Na Na O Na Na O Na Na O Na Na O Na Na O Na Na O Na Na O Na Na O Na Na O Na Na O Na Na O Na Na O Na Na O Na Na O Na Na O Na Na O Na Na O Na", "substrate_atoms": 60, "positions_from_the_learned_potential_A": [[-4.55, 6.94, 7.72], [-4.56, 4.42, 6.86], [-6.83, 3.75, 8.28], [-6.83, 0.88, 8.42], [-6.83, 7.42, 11.08], [-6.83, 4.64, 10.99], [-9.11, 3.74, 12.33], [-9.11, 0.95, 12.33], [-4.55, 0.02, 14.96], [-4.55, 4.66, 14.96], [-6.83, 3.74, 16.27], [-6.83, 0.95, 16.27], [-6.83, 0.02, 18.9], [-6.83, 4.66, 18.9], [-9.15, 3.74, 20.21], [-9.11, 0.96, 20.17], [-4.58, 7.39, 22.74], [-4.52, 4.56, 22.9], [-6.91, 3.23, 23.17], [-6.88, 0.72, 24.04], [-13.66, 6.94, 7.72], [-0.0, 4.42, 6.86], [-2.28, 3.75, 8.28], [-2.27, 0.88, 8.42], [-2.28, 7.42, 11.08], [-2.28, 4.64, 10.99], [-4.55, 3.74, 12.33], [-4.55, 0.95, 12.33], [-0.0, 0.02, 14.96], [-0.0, 4.66, 14.96], [-2.28, 3.74, 16.27], [-2.28, 0.95, 16.27], [-2.28, 0.02, 18.9], [-2.28, 4.66, 18.9], [-4.54, 3.75, 20.16], [-4.55, 0.97, 20.17], [-13.58, 7.35, 22.78], [-13.49, 4.51, 23.06], [-2.17, 3.19, 23.43], [-2.28, 0.6, 24.13], [-9.11, 6.94, 7.72], [-9.11, 4.42, 6.86], [-11.39, 3.75, 8.28], [-11.38, 0.88, 8.42], [-11.39, 7.42, 11.08], [-11.39, 4.64, 10.99], [-13.66, 3.74, 12.33], [-13.66, 0.95, 12.33], [-9.11, 0.02, 14.96], [-9.11, 4.66, 14.96], [-11.39, 3.74, 16.27], [-11.39, 0.95, 16.27], [-11.39, 0.02, 18.9], [-11.39, 4.66, 18.9], [-13.62, 3.75, 20.28], [-0.01, 0.95, 20.2], [-9.22, 7.4, 22.75], [-9.24, 4.58, 22.92], [-11.22, 3.52, 24.76], [-11.4, 0.74, 24.23], [-10.79, 0.2, 44.34], [-9.67, 2.06, 43.5], [-8.53, 0.2, 42.69], [-9.71, 2.05, 41.12], [-8.57, 0.19, 40.32], [-10.85, 0.19, 39.53], [-8.59, 0.2, 37.95], [-10.86, 0.2, 37.15], [-9.71, 2.05, 36.35], [-10.87, 0.2, 34.77], [-9.72, 2.05, 33.97], [-8.57, 0.19, 33.17], [-9.76, 2.02, 31.6], [-8.59, 0.19, 30.86], [-10.93, 0.2, 29.96], [-8.6, 0.15, 28.52], [-10.73, 0.17, 27.71], [-9.49, 1.77, 26.62], [-7.38, 5.77, 44.34], [-6.26, 0.2, 43.5], [-5.11, 5.77, 42.69], [-6.3, 0.19, 41.12], [-5.15, 5.77, 40.32], [-7.43, 5.77, 39.53], [-5.17, 5.77, 37.95], [-7.44, 5.77, 37.15], [-6.3, 0.19, 36.35], [-7.45, 5.77, 34.77], [-6.3, 0.2, 33.97], [-5.16, 5.77, 33.17], [-6.34, 0.19, 31.62], [-5.2, 5.76, 30.84], [-7.47, 5.75, 30.04], [-5.24, 5.75, 28.48], [-7.49, 5.74, 27.67], [-6.33, 0.17, 26.91], [-10.79, 3.92, 44.34], [-9.67, 5.78, 43.5], [-8.53, 3.92, 42.69], [-9.71, 5.77, 41.12], [-8.57, 3.91, 40.32], [-10.85, 3.91, 39.53], [-8.59, 3.91, 37.95], [-10.86, 3.91, 37.15], [-9.71, 5.77, 36.35], [-10.87, 3.91, 34.77], [-9.72, 5.77, 33.97], [-8.57, 3.91, 33.17], [-9.77, 5.8, 31.6], [-8.67, 3.91, 30.78], [-10.93, 3.9, 30.12], [-8.58, 3.92, 28.37], [-11.1, 3.89, 26.61], [-9.65, 5.94, 26.5], [-7.38, 2.06, 44.34], [-6.26, 3.92, 43.5], [-5.11, 2.06, 42.69], [-6.3, 3.91, 41.12], [-5.15, 2.05, 40.32], [-7.43, 2.05, 39.53], [-5.17, 2.05, 37.95], [-7.44, 2.05, 37.15], [-6.3, 3.91, 36.35], [-7.45, 2.05, 34.77], [-6.3, 3.91, 33.97], [-5.16, 2.05, 33.17], [-6.34, 3.91, 31.62], [-5.19, 2.06, 30.85], [-7.48, 2.06, 30.04], [-5.25, 2.07, 28.49], [-7.48, 2.06, 27.72], [-6.32, 3.9, 26.76], [-3.96, 0.2, 44.34], [-2.84, 2.06, 43.5], [-1.7, 0.2, 42.69], [-2.88, 2.05, 41.12], [-1.73, 0.19, 40.32], [-4.02, 0.19, 39.53], [-1.76, 0.2, 37.95], [-4.03, 0.2, 37.15], [-2.88, 2.05, 36.35], [-4.03, 0.2, 34.77], [-2.89, 2.05, 33.97], [-1.74, 0.19, 33.17], [-2.89, 2.06, 31.59], [-1.75, 0.2, 30.82], [-4.07, 0.19, 30.06], [-1.87, 0.2, 28.46], [-4.12, 0.19, 27.77], [-3.09, 2.01, 26.81], [-0.54, 5.77, 44.34], [-13.09, 0.2, 43.5], [-11.94, 5.77, 42.69], [-13.13, 0.19, 41.12], [-11.98, 5.77, 40.32], [-0.6, 5.77, 39.53], [-12.0, 5.77, 37.95], [-0.61, 5.77, 37.15], [-13.13, 0.19, 36.35], [-0.62, 5.77, 34.77], [-13.13, 0.2, 33.97], [-11.99, 5.77, 33.17], [-13.17, 0.2, 31.57], [-12.03, 5.75, 30.76], [-0.61, 5.77, 29.94], [-12.09, 5.84, 28.08], [-0.75, 5.79, 27.59], [-0.01, 0.21, 26.45], [-3.96, 3.92, 44.34], [-2.84, 5.78, 43.5], [-1.7, 3.92, 42.69], [-2.88, 5.77, 41.12], [-1.73, 3.91, 40.32], [-4.02, 3.91, 39.53], [-1.76, 3.91, 37.95], [-4.03, 3.91, 37.15], [-2.88, 5.77, 36.35], [-4.03, 3.91, 34.77], [-2.89, 5.77, 33.97], [-1.74, 3.91, 33.17], [-2.9, 5.77, 31.6], [-1.77, 3.92, 30.8], [-4.05, 3.91, 30.03], [-1.89, 3.93, 28.42], [-4.11, 3.92, 27.63], [-3.08, 5.85, 26.74], [-0.54, 2.06, 44.34], [-13.09, 3.92, 43.5], [-11.94, 2.06, 42.69], [-13.13, 3.91, 41.12], [-11.98, 2.05, 40.32], [-0.6, 2.05, 39.53], [-12.0, 2.05, 37.95], [-0.61, 2.05, 37.15], [-13.13, 3.91, 36.35], [-0.62, 2.05, 34.77], [-13.13, 3.91, 33.97], [-11.99, 2.05, 33.17], [-13.21, 3.91, 31.6], [-12.03, 2.07, 30.78], [-0.59, 2.07, 29.93], [-12.08, 1.98, 28.01], [-0.73, 2.08, 27.59], [-13.64, 3.96, 26.54]], "relaxed_positions_A": [[-4.55, 6.94, 7.72], [-4.56, 4.42, 6.86], [-6.83, 3.75, 8.28], [-6.83, 0.88, 8.42], [-6.83, 7.42, 11.08], [-6.83, 4.64, 10.99], [-9.11, 3.74, 12.33], [-9.11, 0.95, 12.33], [-4.55, 0.02, 14.96], [-4.55, 4.66, 14.96], [-6.83, 3.74, 16.27], [-6.83, 0.95, 16.27], [-6.83, 0.02, 18.9], [-6.83, 4.66, 18.9], [-9.15, 3.74, 20.23], [-9.11, 0.95, 20.16], [-4.57, 7.43, 22.76], [-4.52, 4.6, 22.83], [-6.89, 3.3, 23.24], [-6.88, 0.76, 24.02], [-13.66, 6.94, 7.72], [-0.0, 4.42, 6.86], [-2.28, 3.75, 8.28], [-2.27, 0.88, 8.42], [-2.28, 7.42, 11.08], [-2.28, 4.64, 10.99], [-4.55, 3.74, 12.33], [-4.55, 0.95, 12.33], [0.0, 0.02, 14.96], [0.0, 4.66, 14.96], [-2.28, 3.74, 16.27], [-2.28, 0.95, 16.27], [-2.28, 0.02, 18.9], [-2.28, 4.66, 18.9], [-4.55, 3.74, 20.15], [-4.55, 0.96, 20.16], [-13.6, 7.37, 22.79], [-13.5, 4.54, 23.01], [-2.2, 3.25, 23.43], [-2.27, 0.66, 24.12], [-9.11, 6.94, 7.72], [-9.11, 4.42, 6.86], [-11.39, 3.75, 8.28], [-11.38, 0.88, 8.42], [-11.39, 7.42, 11.08], [-11.39, 4.64, 10.99], [-13.66, 3.74, 12.33], [-13.66, 0.95, 12.33], [-9.11, 0.02, 14.96], [-9.11, 4.66, 14.96], [-11.39, 3.74, 16.27], [-11.39, 0.95, 16.27], [-11.39, 0.02, 18.9], [-11.39, 4.66, 18.9], [-13.62, 3.74, 20.29], [-0.01, 0.94, 20.19], [-9.21, 7.42, 22.76], [-9.24, 4.6, 22.9], [-11.23, 3.53, 24.73], [-11.4, 0.76, 24.19], [-10.79, 0.19, 44.41], [-9.68, 2.05, 43.57], [-8.53, 0.19, 42.76], [-9.72, 2.05, 41.18], [-8.57, 0.19, 40.39], [-10.85, 0.19, 39.6], [-8.59, 0.19, 38.01], [-10.86, 0.19, 37.21], [-9.71, 2.05, 36.42], [-10.87, 0.19, 34.84], [-9.72, 2.05, 34.04], [-8.58, 0.19, 33.24], [-9.76, 2.01, 31.65], [-8.59, 0.18, 30.9], [-10.92, 0.2, 29.99], [-8.6, 0.15, 28.56], [-10.73, 0.17, 27.73], [-9.51, 1.79, 26.65], [-7.38, 5.77, 44.41], [-6.26, 0.19, 43.57], [-5.11, 5.77, 42.76], [-6.3, 0.19, 41.18], [-5.15, 5.77, 40.39], [-7.44, 5.77, 39.6], [-5.18, 5.77, 38.01], [-7.44, 5.77, 37.21], [-6.3, 0.19, 36.42], [-7.45, 5.77, 34.84], [-6.31, 0.19, 34.04], [-5.16, 5.77, 33.24], [-6.34, 0.19, 31.67], [-5.2, 5.75, 30.89], [-7.46, 5.75, 30.08], [-5.24, 5.75, 28.51], [-7.49, 5.74, 27.69], [-6.34, 0.18, 26.92], [-10.79, 3.91, 44.41], [-9.68, 5.77, 43.57], [-8.53, 3.91, 42.76], [-9.72, 5.77, 41.18], [-8.57, 3.91, 40.39], [-10.85, 3.91, 39.6], [-8.59, 3.91, 38.01], [-10.86, 3.91, 37.21], [-9.71, 5.77, 36.42], [-10.87, 3.91, 34.84], [-9.72, 5.77, 34.04], [-8.58, 3.91, 33.24], [-9.76, 5.8, 31.65], [-8.67, 3.91, 30.82], [-10.92, 3.9, 30.18], [-8.59, 3.91, 28.42], [-11.1, 3.88, 26.57], [-9.65, 5.92, 26.55], [-7.38, 2.05, 44.41], [-6.26, 3.91, 43.57], [-5.11, 2.05, 42.76], [-6.3, 3.91, 41.18], [-5.15, 2.05, 40.39], [-7.44, 2.05, 39.6], [-5.18, 2.05, 38.01], [-7.44, 2.05, 37.21], [-6.3, 3.91, 36.42], [-7.45, 2.05, 34.84], [-6.31, 3.91, 34.04], [-5.16, 2.05, 33.24], [-6.34, 3.9, 31.67], [-5.2, 2.06, 30.89], [-7.48, 2.05, 30.08], [-5.25, 2.06, 28.52], [-7.48, 2.06, 27.75], [-6.32, 3.89, 26.84], [-3.96, 0.19, 44.41], [-2.85, 2.05, 43.57], [-1.7, 0.19, 42.76], [-2.88, 2.05, 41.18], [-1.74, 0.19, 40.39], [-4.02, 0.19, 39.6], [-1.76, 0.19, 38.01], [-4.03, 0.19, 37.21], [-2.88, 2.05, 36.42], [-4.04, 0.19, 34.84], [-2.89, 2.05, 34.04], [-1.74, 0.19, 33.24], [-2.9, 2.05, 31.64], [-1.76, 0.19, 30.86], [-4.07, 0.19, 30.1], [-1.87, 0.2, 28.5], [-4.12, 0.19, 27.79], [-3.07, 2.01, 26.86], [-0.55, 5.77, 44.41], [-13.09, 0.19, 43.57], [-11.95, 5.77, 42.76], [-13.13, 0.19, 41.18], [-11.98, 5.77, 40.39], [-0.61, 5.77, 39.6], [-12.01, 5.77, 38.01], [-0.61, 5.77, 37.21], [-13.13, 0.19, 36.42], [-0.62, 5.77, 34.84], [-13.14, 0.19, 34.04], [-11.99, 5.77, 33.24], [-13.18, 0.19, 31.63], [-12.03, 5.75, 30.8], [-0.6, 5.77, 29.98], [-12.09, 5.84, 28.13], [-0.75, 5.79, 27.62], [0.01, 0.21, 26.5], [-3.96, 3.91, 44.41], [-2.85, 5.77, 43.57], [-1.7, 3.91, 42.76], [-2.88, 5.77, 41.18], [-1.74, 3.91, 40.39], [-4.02, 3.91, 39.6], [-1.76, 3.91, 38.01], [-4.03, 3.91, 37.21], [-2.88, 5.77, 36.42], [-4.04, 3.91, 34.84], [-2.89, 5.77, 34.04], [-1.74, 3.91, 33.24], [-2.9, 5.77, 31.65], [-1.77, 3.91, 30.84], [-4.06, 3.91, 30.07], [-1.89, 3.93, 28.46], [-4.1, 3.92, 27.68], [-3.06, 5.84, 26.78], [-0.55, 2.05, 44.41], [-13.09, 3.91, 43.57], [-11.95, 2.05, 42.76], [-13.13, 3.91, 41.18], [-11.98, 2.05, 40.39], [-0.61, 2.05, 39.6], [-12.01, 2.05, 38.01], [-0.61, 2.05, 37.21], [-13.13, 3.91, 36.42], [-0.62, 2.05, 34.84], [-13.14, 3.91, 34.04], [-11.99, 2.05, 33.24], [-13.22, 3.91, 31.65], [-12.03, 2.07, 30.82], [-0.58, 2.06, 29.97], [-12.06, 1.99, 28.06], [-0.73, 2.08, 27.63], [-13.6, 3.95, 26.61]], "largest_force_eV_per_A": 0.023}, "run_times": ["structure search with the learned potential PET-MAD and D3 (204 atoms): 416 s on 16 vCPUs (AMD EPYC).", "r²SCAN+rVV10 potentials and edges of a bulk crystal in our DFT code, 2 runs (3 to 4 atoms): 9 to 13 s each on 16 vCPUs (AMD EPYC).", "HSE06 band edges of a bulk crystal in our DFT code, 2 runs (3 to 4 atoms): 6 to 11 s each on 16 vCPUs (AMD EPYC, Intel Xeon).", "r²SCAN+rVV10 relaxation of a slab in our DFT code, 3 runs (60 to 204 atoms): 46 to 1,910 s each on 16 vCPUs (Intel Xeon).", "r²SCAN+rVV10 single point of a slab in our DFT code, 3 runs (60 to 204 atoms): 54 to 1,274 s each on 16 vCPUs (Intel Xeon)."]}